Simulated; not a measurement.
{"material": "Fd-3m LaMg₂(100) on Pa-3 RuSe₂(100)", "family": "metals on semiconductors and insulators", "design": {"substrate": "RuSe2", "film": "LaMg2", "fit": 1}, "method": "One abrupt interface between two stoichiometric slabs in vacuum, at 0 K, with the film strained to the substrate. Indices are on the axes of each space group's standard setting. Each crystal was relaxed beforehand in r²SCAN+rVV10 in VASP. The learned potential PET-MAD ranked its faces and endings, and with D3 chose the arrangement, and but for magnetic metals and some other magnets set the film's thinning and inner displacements and each slab's far face, which DFT holds as they are. r²SCAN+rVV10 in our DFT code (PAW, 480 eV, dipole correction) relaxed up to 6 Å on each side of the interface, and the same atoms of each slab alone, for up to three pairs of endings. The values are those of the pair with the highest work of separation less the cost of its two cuts, which is the potential's less what the bare slabs gain in DFT. Band edges are those of the unstrained bulk crystals in HSE06, plus any spin–orbit shift from r²SCAN in VASP, lined up by the atoms' potentials in each slab's middle, and followed to the interface along any field there.", "check_against_measurements": {"summary": "The barriers were compared with published measurements on 249 pairs, whatever face was measured and with a pair's two barriers related by its measured gap, and were 0.45 eV off for electrons and 0.53 for holes (root mean square), with the largest misses on wide gaps. Their differences between two substrates under one metal beat predicting none, though for electrons only narrowly without the gaps of over 5 eV, but those between two metals on one substrate didn't: they were 0.44 eV off against 0.38, though 70% of those measured at 0.2 eV or more had the right sign. The works were compared with those of 62 pairs, mostly from liquid drops on ceramics or glass and then raised by 28% (the median by which the solid metals' calculated surface energies exceed their liquids' measured surface tensions), and were 0.76 J/m² too high on average, most of all on nitrides, SiC and diamond, and their differences were worse than predicting none (1.04 against 0.54 J/m²). The dipole is unchecked. Where two metals' barriers were calculated to differ by 0.65 eV or more, the measured difference was typically a third of that, so a ranking of metals is the calculation's, and may not hold in real contacts. The 25 electron barriers that were calculated at 0.6 eV or less, with 1.5 eV or more for holes, were 0.5 eV too low on average. About a fifth of the library was added after this comparison: most of its magnets, ordered alloys and semimetals, every crystal of over 24 atoms, and those with Pr, Nd or a noble gas. Eleven electron barriers with those metals, seven of them Cr's, were then 0.77 eV off, or 0.43 without Cr on BN, which was 2.2 eV too low. Three more were stopped unfinished.", "properties": {"electron barrier": {"bar": "missed, with an error in a change of substrate of 0.63 eV, against a bar of 0.40 and 1.31 for predicting no change", "least_change_taken_as_resolved": "0.65 eV"}, "hole barrier": {"bar": "missed, with an error in a change of substrate of 0.80 eV, against a bar of 0.40 and 1.71 for predicting no change", "least_change_taken_as_resolved": "0.8 eV"}}, "failed": {"a barrier's change between two metals on one substrate": "an error of 0.44 eV, against a bar of 0.40 and 0.38 for predicting no change", "work of separation": "an error in a change of 1.04 J/m², against a bar of 0.45 and 0.54 for predicting no change"}}, "known_limit": "Against measurements of liquid metals on crystals with a gap, this method's works of separation did worse than predicting no change. They are those of ideal, clean faces, and can be many times the measured ones, above all on diamond, SiC and nitrides.", "warnings": ["Nothing tests how far the two crystals would react in time, or whether this interface could be grown. Other faces, endings or oxygen contents can give very different values."], "caution": "Some of these results are doubtful; see the notes after them.", "substrate": {"formula": "RuSe2", "space_group": "Pa-3", "lattice_lengths_A": [5.957, 5.957, 5.957], "face": "(100)", "cells_in_the_ending": 1, "outer_planes_before_relaxing": "Se₂, Ru₂ at 0.7 Å, Se₂ at 1.4 Å, Se₂ at 3.0 Å", "on_the_relaxed_bare_face": "each element's outermost atom lies at a depth of 0.0 Å for Se and 0.8 Å for Ru", "hse06_gap_eV": 1.23, "r2scan_rvv10_gap_without_spin_orbit_coupling_eV": 0.47, "spin_orbit_coupling_included": true, "bare_ionisation_energy_eV": 5.94, "bare_electron_affinity_eV": 4.71}, "film": {"formula": "LaMg2", "space_group": "Fd-3m", "lattice_lengths_A": [8.759, 8.759, 8.759], "face": "(100)", "cells_in_the_ending": 1, "outer_planes_before_relaxing": "Mg, La at 1.1 Å, Mg₂ at 2.2 Å (the cut goes through a plane of Mg₂, and leaves it partly filled, with Mg)", "on_the_relaxed_bare_face": "each element's outermost atom lies at a depth of 0.0 Å for Mg and 1.0 Å for La", "note": "The lattice lengths are the unstrained crystal's, and the bare levels the strained film's.", "bare_work_function_eV": 3.24}, "fit": "1 cell of LaMg₂(100) on 1 of RuSe₂(100), with [011] along [010], in 35.5 Å² and 66 atoms; the film is strained by −3.8% and −3.8% in the plane and +2.5% along its normal", "values": {"electron_barrier_eV": 0.13, "hole_barrier_eV": 1.1, "work_of_separation_J_per_m2": 2.92, "shortest_distance_across_A": 2.58, "interface_dipole_eV": -1.6}, "standard_errors": {"electron_barrier_eV": 0.2, "hole_barrier_eV": 0.2, "interface_dipole_eV": 0.2}, "definitions": {"electron_barrier_eV": "The substrate's conduction edge less the Fermi level.", "hole_barrier_eV": "The Fermi level less the substrate's valence edge.", "work_of_separation_J_per_m2": "The energy to part the interface into two relaxed slabs, with the film still strained.", "shortest_distance_across_A": "The shortest distance between an atom of the substrate and one of the film.", "interface_dipole_eV": "How far joining raises the film's levels against the substrate's, from where a common vacuum level puts them.", "standard_errors": "Rough allowances for tied endings, a field in a slab, charge in r²SCAN's bands or a semimetal's gap on the k-mesh. They aren't statistical, and leave out the method's own error."}, "search": ["the learned potential PET-MAD, with D3's dispersion, relaxed 56 placings of 3 pairs of endings, and has a work of separation of 2.99 J/m² for this one", "RuSe₂ ends, before relaxing and in one cell of its face, in Se₂, Ru₂ at 0.7 Å, Se₂ at 1.4 Å, Se₂ at 3.0 Å", "LaMg₂ ends, before relaxing and in one cell of its face, in Mg, La at 1.1 Å, Mg₂ at 2.2 Å (the cut goes through a plane of Mg₂, and leaves it partly filled, with Mg)"], "other_endings": ["in the same DFT with LaMg₂ ending in La, Mg₂ at 1.1 Å, La at 2.2 Å, which ranks 0.26 J/m² behind: electron barrier −0.05 eV, hole barrier 1.28 eV, dipole −1.79 eV and work of separation 2.59 J/m², with a bare work function of 2.87 eV for LaMg₂ and Mg–Se nearest across (its joined cell's furthest atom, of Mg, moved 0.99 Å; less sure, for charge in r²SCAN's own bands and a negative barrier)", "in the same DFT with LaMg₂ ending in Mg₂, La at 1.1 Å, Mg₂ at 2.2 Å, which ranks 0.64 J/m² behind: electron barrier −0.01 eV, hole barrier 1.24 eV, dipole −1.09 eV and work of separation 2.21 J/m², with a bare work function of 3.61 eV for LaMg₂ and Mg–Se nearest across (its joined cell's furthest atom, of Se, moved 0.97 Å; less sure, for charge in r²SCAN's own bands and a negative barrier)"], "bonding": "shortest distance across 2.58 Å (Mg–Se, the film's atom first); contacts within 1.17 times their covalent radii and 0.7 Å of both atoms' shortest: Mg–Se 16.9 per nm² at 2.58–2.94 Å, Mg–Ru 5.6 per nm² at 2.64–2.89 Å, La–Se 16.9 per nm² at 2.95–3.16 Å, La–Ru 5.6 per nm² at 3.01–3.12 Å", "structure": {"cell_A": [[5.957, 0.0, 0.0], [0.0, 5.957, 0.0], [0.0, 0.0, 50.4]], "symbols": "Se Se Ru Ru Se Se Se Se Ru Ru Se Se Se Se Ru Ru Se Se Se Se Ru Ru Se Se Se Se Ru Ru Se Se Se Se Ru Ru Se Se Se Se Ru Ru Se Se Se Se Ru Ru Se Se Mg La Mg Mg La Mg Mg La Mg Mg La Mg Mg La Mg Mg La Mg", "substrate_atoms": 48, "positions_from_the_learned_potential_A": [[3.71, 3.69, 7.09], [5.23, 0.7, 7.09], [5.89, 2.89, 7.91], [3.05, 5.87, 7.91], [2.26, 2.22, 8.42], [0.72, 5.19, 8.42], [3.7, 5.23, 10.06], [5.24, 2.26, 10.06], [0.0, 0.01, 10.75], [2.98, 2.98, 10.75], [2.25, 0.73, 11.47], [0.73, 3.71, 11.47], [3.69, 3.69, 13.02], [5.24, 0.71, 13.02], [0.0, 2.98, 13.74], [2.98, 0.0, 13.74], [2.26, 2.26, 14.45], [0.71, 5.24, 14.45], [3.69, 5.24, 16.0], [5.24, 2.26, 16.0], [0.0, 0.0, 16.72], [2.98, 2.98, 16.72], [2.26, 0.71, 17.43], [0.71, 3.69, 17.43], [3.69, 3.69, 18.98], [5.24, 0.71, 18.98], [0.0, 2.98, 19.69], [2.98, 0.0, 19.69], [2.26, 2.26, 20.41], [0.71, 5.24, 20.41], [3.69, 5.24, 21.96], [5.24, 2.26, 21.96], [0.0, 0.0, 22.67], [2.98, 2.98, 22.67], [2.26, 0.71, 23.39], [0.71, 3.69, 23.39], [3.68, 3.69, 24.95], [5.24, 0.7, 24.93], [0.0, 2.98, 25.64], [2.97, 0.0, 25.66], [2.25, 2.28, 26.45], [0.73, 5.21, 26.36], [3.69, 5.29, 27.97], [5.21, 2.22, 27.86], [5.96, 0.02, 28.52], [3.08, 3.02, 28.67], [3.36, 1.96, 30.94], [1.26, 4.42, 29.99], [5.66, 4.9, 43.31], [4.39, 1.93, 42.27], [1.45, 0.42, 41.31], [1.45, 3.41, 41.31], [4.47, 4.89, 40.22], [2.94, 1.92, 39.08], [5.93, 1.92, 39.08], [1.47, 4.89, 37.91], [4.44, 3.41, 36.88], [4.44, 0.43, 36.88], [1.46, 1.91, 35.79], [0.01, 4.89, 34.66], [2.98, 4.92, 34.6], [4.57, 1.9, 33.64], [1.43, 0.43, 32.41], [1.5, 3.37, 32.54], [4.29, 5.0, 30.78], [0.17, 2.04, 30.23]], "relaxed_positions_A": [[3.71, 3.69, 7.09], [5.23, 0.7, 7.09], [5.89, 2.89, 7.91], [3.05, 5.87, 7.91], [2.26, 2.22, 8.42], [0.72, 5.19, 8.42], [3.7, 5.23, 10.06], [5.24, 2.26, 10.06], [0.0, 0.01, 10.75], [2.98, 2.98, 10.75], [2.25, 0.73, 11.47], [0.73, 3.71, 11.47], [3.69, 3.69, 13.02], [5.24, 0.71, 13.02], [0.0, 2.98, 13.74], [2.98, 0.0, 13.74], [2.26, 2.26, 14.45], [0.71, 5.24, 14.45], [3.69, 5.24, 16.0], [5.24, 2.26, 16.0], [0.0, 0.0, 16.72], [2.98, 2.98, 16.72], [2.26, 0.71, 17.43], [0.71, 3.69, 17.43], [3.69, 3.69, 18.98], [5.24, 0.71, 18.98], [0.0, 2.98, 19.69], [2.98, 0.0, 19.69], [2.26, 2.26, 20.41], [0.71, 5.24, 20.41], [3.69, 5.24, 21.96], [5.24, 2.26, 21.96], [0.0, 0.0, 22.67], [2.98, 2.98, 22.67], [2.26, 0.71, 23.39], [0.71, 3.69, 23.39], [3.69, 3.69, 24.94], [5.23, 0.71, 24.91], [0.01, 2.97, 25.64], [2.97, 0.0, 25.65], [2.27, 2.28, 26.45], [0.72, 5.18, 26.33], [3.66, 5.33, 27.96], [5.27, 2.2, 27.87], [5.95, -0.04, 28.47], [3.19, 3.0, 28.66], [3.38, 1.95, 30.95], [1.34, 4.53, 30.06], [5.67, 4.87, 43.48], [4.4, 1.9, 42.44], [1.47, 0.39, 41.47], [1.46, 3.38, 41.47], [4.48, 4.87, 40.39], [2.95, 1.89, 39.24], [5.94, 1.89, 39.25], [1.48, 4.87, 38.08], [4.45, 3.38, 37.04], [4.45, 0.4, 37.04], [1.5, 1.9, 35.9], [-0.0, 4.86, 34.76], [3.0, 4.88, 34.73], [4.54, 1.87, 33.66], [1.43, 0.4, 32.52], [1.51, 3.35, 32.59], [4.32, 4.96, 30.81], [0.82, 1.99, 29.95]], "largest_force_eV_per_A": 0.069}, "notes_on_the_results": {"warnings": ["The Fermi level has reached r²SCAN's own conduction band, whose carriers hold it back, so the barriers are less sure. The edges are read just behind the relaxed atoms.", "The joined cell has rearranged, moving an atom of Se in RuSe₂ by 2.3 Å, and another search could end elsewhere.", "The crystals have begun to react or mix, and the values include that. These atoms have lost at least half of their shortest bonds to their own crystal, and are bonded to the other: 1 Se of RuSe₂ (from Ru to Mg)."]}, "run_times": ["structure search with the learned potential PET-MAD and D3 (66 atoms): 259 s on 16 vCPUs (AMD EPYC).", "r²SCAN+rVV10 potentials and edges of a bulk crystal in our DFT code (12 atoms): 6 s on 16 vCPUs (AMD EPYC).", "HSE06 band edges of a bulk crystal in our DFT code (12 atoms): 13 s on 16 vCPUs (AMD EPYC).", "r²SCAN+rVV10 relaxation of a slab in our DFT code, 7 runs (18 to 66 atoms): 27 to 614 s each on 16 vCPUs (Intel Xeon).", "r²SCAN+rVV10 single point of a slab in our DFT code, 7 runs (18 to 66 atoms): 27 to 465 s each on 16 vCPUs (Intel Xeon)."]}